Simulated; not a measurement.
{"series": "Zn at the grain boundaries of Ru (hcp)", "what_changes": "the boundary", "about": "These values are gathered from the members' own records, and the series may have further members that aren't given here. A pair of members is compared in the methods that have both. The methods disagree on it if two put it in opposite orders, each by more than any stated margin, and it's otherwise too close to tell if one is within that margin. Signs are counted likewise. A percentage is null where the mean size is within the margin. Agreement between methods doesn't show that they're right.", "quantities": [{"quantity": "segregation energy, in eV: the guest's lowest form at the boundary less its lowest in the bulk, so negative where it's bound", "methods_and_checks": ["r²SCAN relaxations, from a learned potential's search, with the other methods as single points on those structures, scaled to their own lattices. They're at 0 K, with one guest in a small periodic cell. In our tests on 14 cases in metals, twice the area moved the lowest segregation energy by 0.04 eV on average (6% of the mean size, and at most 0.20 eV), and the change in the work of separation by 0.05 eV on average (5% of the mean size, and at most 0.39 eV). Harder searches on other potentials found a form over 0.05 eV lower, in the bulk or at the boundary, in none of 40 random cases, and on the faces in 1 of 40. This sort missed its lab check, of segregation energies in metals. Differences between guests' enthalpies in one metal were off by 0.43 eV, or 139% of their measured size. The median of three of our higher-energy boundaries stood for a polycrystal. Ours is the lowest site's energy at 0 K, while a measurement is made hot, and averages over many sites."], "members": [{"member": "Σ13 (31-40)[0001] symmetric tilt boundary"}, {"member": "(10-11)[1-210] symmetric tilt boundary"}, {"member": "(11-22)[1-100] symmetric tilt boundary"}, {"member": "(10-13)[1-210] symmetric tilt boundary"}, {"member": "(10-12)[1-210] symmetric tilt boundary"}, {"member": "(11-21)[1-100] symmetric tilt boundary"}, {"member": "(20-21)[1-210] symmetric tilt boundary"}, {"member": "Σ7 (0001) twist boundary"}, {"member": "Σ7 (21-30)[0001] symmetric tilt boundary"}, {"member": "(11-23)[1-100] symmetric tilt boundary"}, {"member": "(21-31) twin boundary"}, {"member": "(11-24)[1-100] symmetric tilt boundary"}]}, {"quantity": "change in the ideal work of separation, in eV for each guest, when the boundary is parted into two free faces, with the guest in its lowest form on or just under either face", "methods_and_checks": ["r²SCAN relaxations, from a learned potential's search, with the other methods as single points on those structures, scaled to their own lattices. They're at 0 K, with one guest in a small periodic cell. In our tests on 14 cases in metals, twice the area moved the lowest segregation energy by 0.04 eV on average (6% of the mean size, and at most 0.20 eV), and the change in the work of separation by 0.05 eV on average (5% of the mean size, and at most 0.39 eV). Harder searches on other potentials found a form over 0.05 eV lower, in the bulk or at the boundary, in none of 40 random cases, and on the faces in 1 of 40. This sort passed its lab check, of the sign of a guest's effect on cohesion in metals. Most of those measurements are loose, and the size of the change is unchecked."], "members": [{"member": "Σ13 (31-40)[0001] symmetric tilt boundary", "note": "In r²SCAN and RPBE, on the faces, the cell without the guest is magnetic, which may be an artefact.", "r²SCAN": -1.18, "PBEsol": -1.28, "RPBE": -1.2}, {"member": "(10-11)[1-210] symmetric tilt boundary", "r²SCAN": -0.93, "PBEsol": -1.0, "RPBE": -0.96}, {"member": "(11-22)[1-100] symmetric tilt boundary", "note": "In r²SCAN, on the faces, the cell without the guest is magnetic, which may be an artefact.", "r²SCAN": -1.23, "PBEsol": -1.32, "RPBE": -1.18}, {"member": "(10-13)[1-210] symmetric tilt boundary", "note": "In r²SCAN, on the faces, the cell without the guest is magnetic, which may be an artefact.", "r²SCAN": -1.03, "PBEsol": -1.13, "RPBE": -1.05}, {"member": "(10-12)[1-210] symmetric tilt boundary", "r²SCAN": -1.16, "PBEsol": -1.25, "RPBE": -1.22}, {"member": "(11-21)[1-100] symmetric tilt boundary", "note": "In r²SCAN, on the faces, the cell without the guest is magnetic, which may be an artefact.", "r²SCAN": -1.23, "PBEsol": -1.37, "RPBE": -1.24}, {"member": "(20-21)[1-210] symmetric tilt boundary", "note": "In r²SCAN, on the faces, the cell without the guest is magnetic, which may be an artefact.", "r²SCAN": -0.82, "PBEsol": -0.91, "RPBE": -0.8}, {"member": "Σ7 (0001) twist boundary", "RPBE": -0.7}, {"member": "Σ7 (21-30)[0001] symmetric tilt boundary", "note": "In r²SCAN, PBEsol and RPBE, on the faces, the cell without the guest is magnetic, which may be an artefact.", "r²SCAN": -0.88, "PBEsol": -1.2, "RPBE": -0.97}, {"member": "(11-23)[1-100] symmetric tilt boundary", "note": "In r²SCAN, on the faces, the cell without the guest is magnetic, which may be an artefact.", "r²SCAN": -0.98, "PBEsol": -1.11, "RPBE": -0.96}, {"member": "(21-31) twin boundary", "note": "In r²SCAN, on the faces, the cell without the guest is magnetic, which may be an artefact.", "r²SCAN": -1.26, "PBEsol": -1.42, "RPBE": -1.24}, {"member": "(11-24)[1-100] symmetric tilt boundary", "note": "In r²SCAN, on the faces, the cell without the guest is magnetic, which may be an artefact.", "r²SCAN": -1.15, "PBEsol": -1.34, "RPBE": -1.16}]}]}